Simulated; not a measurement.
{"property": "local vibrational modes of a defect", "host": "quartz-type GeO₂", "formula": "GeO2", "defect": "N on a site of O paired with an interstitial H", "symbol": "N_O–H_i", "charge": "+1", "space_group_of_the_host": "P3_121", "series": ["Local modes of an interstitial H paired with another defect, in quartz-type GeO₂", "Local modes of N_O–H_i in quartz-type GeO₂, by charge", "Local modes of N_O–H_i(+1) across hosts"], "method": "Every value is calculated by DFT, and not measured, in the plane-wave PAW program VASP 6.6.1, and is in the meta-GGA r²SCAN unless it's under another method's name. The cell has 72 sites, on the lattice of r²SCAN in our DFT code, with one mean-value k-point, a cutoff of 500 eV and the PAW files Ge_d, H_GW, N_GW_new and O_GW_new. Its charge has a uniform background, and its forces no correction for that. Each run began with a rough one in PBEsol, from neutral atoms, whose mismatch in charge can set off a BRMIX warning there. The form and spin that it starts from were the lowest at this charge in HSE06, in a search of many sites, shapes and spins in our DFT code, on an earlier build, in which this charge is stable for some Fermi levels. That leaves out states whose carrier spreads into the host's bands. Such a search misses a lower form in about 4% of cases. r²SCAN relaxed that start, and moved each light atom (H#2 and N#1) by ±0.02 Å along three axes. The other force constants began as the perfect supercell's in r²SCAN, with guessed springs for new bonds. Those that a local mode needs were then calculated, by further moves along it, until at least 95% of it lay along calculated moves. That analysis is by our own code. To compare methods, the screened hybrid HSE06 and the GGAs PBEsol and RPBE were each set to relax the defect in that cell, and to move it there along the highest of those modes, up to three (only the highest of a degenerate set), allowing for a small change in their shape. All keep that one lattice. Each method's own would change its values. A stretch's anharmonic levels solve Schrödinger's equation on r²SCAN's curve along that mode alone. That leaves out its coupling to bends, rotation and the neighbours' own motion, which matters most for H between two atoms or in a strong hydrogen bond. There is no dispersion term, spin–orbit coupling, temperature or zero-point expansion of the lattice.", "lab_check": "For modes of H, r²SCAN passed a check against 43 measured lines, mostly stretches, in Si, Ge, III–V and II–VI compounds and oxides. Taking the anharmonic fundamental where one is given, it was 3.3% off on average and 12% at worst, and its changes between defects in one host were 15% off, with the right sign in all 61 that were over 3%. Ten of those stretches have only a harmonic value, which was 5% too high on average. With the same anharmonic shifts, HSE06 was about 4% off (mostly too high), PBEsol 6% (mostly too low) and RPBE 3%. For modes of heavier atoms, r²SCAN passed a check against 45 measured lines in semiconductors, with none in an oxide. It found no mode for one. Its harmonic values of the rest were 2.0% off on average and 9% at worst, and its changes between defects in one host were 8% off, with the right sign in 269 of the 270 that were over 3%. HSE06 was about 2% off, and PBEsol and RPBE 3 to 4% too low. Over both H and heavier atoms, 45 isotope shifts were 4.6% off. Most of the measured lines were read in abstracts, reviews and tables, and no mode in a gap of the host's bands was among them.", "known_error": "In 95 defects in oxides, nitrides and other crystals with wide gaps, a cell of about twice this size changed local modes by 0.5% on average and 2.6% at most, but for one that relaxed otherwise. A 2×2×2 k-mesh changed those of about 120 defects by 0.2% on average and 3% at most. Harder PAW files at 950 eV changed 115 defects' modes by 0.5% on average and 7% at most. Moving every atom changed three defects' by at most 0.2%. A mode near a band's edge can count as local in one cell and not in another, and one can be missed if it's weakly localised, above all in a gap, or if it lies mostly on a displaced neighbour. Under 1,000 cm⁻¹ HSE06's values, which come from its forces, are now and then rough. ", "definitions": "A local mode here lies outside the perfect crystal's phonon bands (over 1% above their top, or in a gap and 2.5% clear of them), and has at least 30% of its kinetic energy on the light atoms and their neighbours. The defect's other atoms may have modes of their own, which are given apart, and only where they were calculated and lie over 2% above the bands. The point group is that of the atoms within about 3 Å of the defect, to 0.05 Å. Modes that it makes degenerate are given as one, at their mean, since the cell's shape and its k-points can split them, and can lower the point group too. Wavenumbers are harmonic unless they're called anharmonic, and are for each element's commonest isotope. Whether a mode shows in infrared absorption or Raman scattering isn't calculated. A light atom's force constants and own wavenumbers are with every other atom held, along its three principal axes, and aren't lines of a spectrum. Its quartiles are those of the wavenumbers among which its kinetic energy along that axis is shared once all atoms move. Inside the host's bands these are rough, since they rest mostly on the perfect crystal's force constants, and are no sharp lines. A small v is a vacancy.", "notes": ["The perfect host's force constants were calculated with the PAW file Ge_d_GW in place of Ge_d."], "structure_in_r²SCAN": {"shape": "One N lies 0.32 Å from a 2-fold site of O, with 1 H at 1.04 Å and 2 Ge at 1.91 to 1.92 Å. One H lies between the sites, with 1 N at 1.04 Å, 1 O at 2.14 Å and 2 Ge at 2.49 to 2.50 Å. Those two atoms are 1.04 Å apart.", "point_group": "C1", "atoms_Å": {"N#1": "0.000 0.000 0.000", "H#2": "-0.972 0.356 -0.009", "Ge#3": "1.229 1.244 -0.770", "Ge#4": "0.259 -1.383 1.306", "O#5": "-2.716 1.456 0.578"}, "largest_force_left_eV/Å": 0.005}, "electrons_in_r²SCAN": {"net_spin_μB": 1, "moments_in_the_atoms'_spheres_μB": {"N#1": 0.65}, "least_gap_within_one_spin_at_the_k_point_eV": 1.36, "energies_of_other_net_spins_above_it_unrelaxed_eV": {"3 μB": 4.55}}, "top_of_the_host's_phonon_bands_in_r²SCAN": "985 cm⁻¹, from the force constants of a perfect cell of 126 sites. Those lack the long-range field of the longest longitudinal optical waves, which may lie higher, or in a gap. Without that field a gap among the optical bands can also close, and a mode in it then isn't listed.", "local_modes": [{"r²SCAN_wavenumber_cm⁻¹": 3250, "degeneracy": 1, "lies": "230% above the host's phonon bands", "motion": "It mainly stretches N#1–H#2.", "shares_of_its_kinetic_energy": {"H#2": 0.93, "N#1": 0.07}, "moves_for_a_longest_of_1": {"N#1": "0.07 -0.02 0.00", "H#2": "-0.94 0.33 -0.03"}, "changes_of_bonds_with_those_moves": {"N#1–H#2": 1.07}, "direction_of_H#2's_move": "88° from the c axis", "isotopes_in_r²SCAN": [{"change": "D in place of H at H#2", "wavenumber_cm⁻¹": 2377, "shift_cm⁻¹": -873.1, "ratio_of_H's_to_D's": 1.367}, {"change": "¹⁵N in place of ¹⁴N at N#1", "wavenumber_cm⁻¹": 3243, "shift_cm⁻¹": -7.3}], "anharmonic_in_r²SCAN": {"fundamental_cm⁻¹": 3076, "change_from_the_harmonic_%": -5.4, "first_overtone_cm⁻¹": 5966, "fundamental_with_D_cm⁻¹": 2285, "ratio_of_H's_to_D's": 1.346, "change_in_N#1–H#2_in_Å_and_energy_in_eV": ["-0.267 2.534", "-0.134 0.445", "0.000 0.000", "0.134 0.244", "0.267 0.739", "0.401 1.264", "0.535 1.716"], "notes": ["Of the terms that are left out, the neighbours' giving way to its mean pull would by itself lower it by roughly 1%."]}, "by_method_cm⁻¹": {"r²SCAN": 3250, "HSE06": 3285, "PBEsol": 3065, "RPBE": 3228}, "methods'_range_as_%_of_their_mean": 6.9}, {"r²SCAN_wavenumber_cm⁻¹": 1152, "degeneracy": 1, "lies": "17% above the host's phonon bands", "motion": "H#2 moves across its bond to N#1: a bend, or wag.", "shares_of_its_kinetic_energy": {"H#2": 0.85, "N#1": 0.14}, "moves_for_a_longest_of_1": {"N#1": "0.03 0.08 -0.07", "H#2": "-0.28 -0.75 0.60"}, "direction_of_H#2's_move": "53° from the c axis", "isotopes_in_r²SCAN": [{"change": "D in place of H at H#2", "no_value": "It then mixes with other modes, or no longer counts as local."}, {"change": "¹⁵N in place of ¹⁴N at N#1", "wavenumber_cm⁻¹": 1147, "shift_cm⁻¹": -5.0}], "by_method_cm⁻¹": {"r²SCAN": 1152, "HSE06": 1174, "PBEsol": 1152, "RPBE": 1147}, "methods'_range_as_%_of_their_mean": 2.4}, {"r²SCAN_wavenumber_cm⁻¹": 666, "degeneracy": 1, "lies": "in the gap between the host's phonon bands, from 613 to 855 cm⁻¹", "motion": "N#1 moves to and fro between Ge#3 and Ge#4, lengthening one distance as it shortens the other: an asymmetric stretch.", "shares_of_its_kinetic_energy": {"N#1": 0.74, "H#2": 0.13, "Ge#3": 0.05, "Ge#4": 0.04}, "moves_for_a_longest_of_1": {"N#1": "-0.18 -0.51 0.36", "H#2": "-0.23 -0.63 0.74", "Ge#3": "0.04 0.05 -0.03", "Ge#4": "-0.02 0.05 -0.04"}, "changes_of_bonds_with_those_moves": {"N#1–Ge#3": 0.67, "N#1–Ge#4": -0.65}, "direction_of_N#1's_move": "57° from the c axis", "isotopes_in_r²SCAN": [{"change": "D in place of H at H#2", "no_value": "It then mixes with other modes, or no longer counts as local."}, {"change": "¹⁵N in place of ¹⁴N at N#1", "wavenumber_cm⁻¹": 649, "shift_cm⁻¹": -16.8}], "by_method_cm⁻¹": {"r²SCAN": 666, "HSE06": 667, "PBEsol": 683, "RPBE": 659}, "methods'_range_as_%_of_their_mean": 3.6}], "light_atoms_in_r²SCAN": [{"atom": "H#2", "neighbours_Å": {"N#1": 1.036}, "nearest_N_O_or_F_that_it_faces": "O#5, at 2.14 Å from it and 3.14 Å from N#1, with an angle of 160° at the H", "principal_axes": [{"axis": "-0.94 0.33 -0.03", "force_constant_eV/Å²": 36.5, "own_wavenumber_cm⁻¹": 3140, "quartiles_cm⁻¹": [3250, 3250, 3250]}, {"axis": "0.28 0.75 -0.60", "force_constant_eV/Å²": 4.43, "own_wavenumber_cm⁻¹": 1093, "quartiles_cm⁻¹": [1150, 1150, 1150]}, {"axis": "0.18 0.58 0.80", "force_constant_eV/Å²": 1.02, "own_wavenumber_cm⁻¹": 524, "quartiles_cm⁻¹": [290, 570, 610]}], "harmonic_zero_point_energy_saved_by_D_meV": 83}, {"atom": "N#1", "neighbours_Å": {"H#2": 1.036, "Ge#3": 1.911, "Ge#4": 1.919}, "principal_axes": [{"axis": "-0.95 0.32 -0.05", "force_constant_eV/Å²": 45.8, "own_wavenumber_cm⁻¹": 943, "quartiles_cm⁻¹": [440, 460, 500]}, {"axis": "-0.28 -0.76 0.59", "force_constant_eV/Å²": 27.7, "own_wavenumber_cm⁻¹": 733, "quartiles_cm⁻¹": [670, 670, 670]}, {"axis": "0.15 0.57 0.81", "force_constant_eV/Å²": 7.11, "own_wavenumber_cm⁻¹": 372, "quartiles_cm⁻¹": [200, 260, 480]}]}], "bonds_by_method_Å": {"H#2···O#5": {"r²SCAN": 2.143, "HSE06": 2.114, "PBEsol": 2.022, "RPBE": 2.14}, "N#1–H#2": {"r²SCAN": 1.036, "HSE06": 1.034, "PBEsol": 1.052, "RPBE": 1.038}}, "host_crystal": {"primitive_cell_Å": ["4.9873 0.0000 0.0000", "-2.4936 4.3191 0.0000", "0.0000 0.0000 5.6746"], "supercell_matrices": {"72 sites": [[-1, -2, -1], [1, 2, -1], [2, 0, 1]]}}, "run_times": ["r²SCAN relaxation, force constants and local modes, in VASP, in the small cell (73 atoms): 7,581 s on 16 vCPUs (AMD EPYC).", "HSE06 relaxation and displacements, in VASP, in the small cell (73 atoms): 7,862 s on 32 vCPUs (Intel Xeon).", "PBEsol relaxation and displacements, in VASP, in the small cell (73 atoms): 1,937 s on 16 vCPUs (AMD EPYC).", "RPBE relaxation and displacements, in VASP, in the small cell (73 atoms): 1,969 s on 16 vCPUs (AMD EPYC).", "r²SCAN single point at another spin, in VASP, in the small cell (73 atoms): 308 s on 16 vCPUs (AMD EPYC)."]}